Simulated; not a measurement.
{"formula": "Ag3RhF6", "space_group": "P2_1/c", "property": "elastic stiffness", "method": {"name": "r²SCAN, from the stresses under strains of about 1% with the atoms relaxed, at 0 K", "program": "dft", "known_error": "In our tests of r²SCAN on semiconductors and insulators without moments, the bulk modulus was typically 6% from the measured one (167 crystals), and the shear modulus 4%, mostly too high (57)."}, "notes": ["The constants are the independent ones, in Voigt's notation, with x along a and y in the plane of a and b.", "The first three moduli are a polycrystal's, as Hill's means of Reuss's and Voigt's bounds, and they give the sound speeds and the Debye temperature. The hydrostatic bulk modulus is a single crystal's, in the limit of zero pressure. The minimum conductivity is Cahill's estimate of what vibrations alone would carry in the same solid fully disordered, at high temperature, and isn't the crystal's.", "An elastically stable crystal can still have unstable vibrations.", "The remaining notes are on the crystal's structure and ground state.", "r²SCAN puts Cu's and Ag's filled d levels too high, so such a compound's gap is typically 1 to 2 eV too narrow, and can close."], "caution": "Some of these results are doubtful; see the notes after them.", "structure": {"cell": {"a": 5.704, "b": 6.183, "c": 9.381, "beta": 121.79}, "sites": [["Ag", "2a", 0, 0, 0], ["Ag", "4e", 0.2074, 0.0722, 0.7479], ["Rh", "2d", 0.5, 0, 0.5], ["F", "4e", 0.1669, 0.1651, 0.4521], ["F", "4e", 0.2652, 0.7359, 0.4212], ["F", "4e", 0.4072, 0.0644, 0.2683]], "relaxed_in": "r²SCAN", "starting_structure": "a guess, made by putting other elements into another crystal's structure, and relaxing or resizing it with learned potentials"}, "values": {"bulk_modulus_GPa": 59.8, "shear_modulus_GPa": 8.3, "young_modulus_GPa": 23.7, "poisson_ratio": 0.43, "elastically_stable": true, "elastic_constants_GPa": {"C11": 70.4, "C12": 73.3, "C13": 52.4, "C22": 97.5, "C23": 64.0, "C33": 73.6, "C44": 10.5, "C55": 11.2, "C66": 8.9, "C15": 3.7, "C25": 2.5, "C35": 12.4, "C46": -3.8}, "density_g_per_cm3": 6.38, "hydrostatic_bulk_modulus_GPa": 50.7, "bulk_modulus_bounds_GPa": [50.7, 69.0], "shear_modulus_bounds_GPa": [7.0, 9.6], "universal_anisotropy_index": 2.2, "bulk_over_shear_modulus": 7.24, "young_moduli_along_x_y_z_GPa": [14.7, 16.7, 20.8], "linear_compressibilities_along_x_y_z_per_TPa": [14.2, -10.2, 15.7], "longitudinal_sound_speed_km_per_s": 3.33, "transverse_sound_speed_km_per_s": 1.14, "mean_sound_speed_km_per_s": 1.29, "debye_temperature_K": 160, "minimum_lattice_thermal_conductivity_W_per_m_K": 0.54}, "ground_state": {"method": "r²SCAN", "program": "dft", "energy_above_hull_meV_per_atom": 0, "magnetic_order": "none"}, "notes_on_the_results": {"notes": ["The crystal is so anisotropic that its polycrystal's moduli are only a rough guide."]}, "run_times": {"this_property": ["r²SCAN relaxation in a fixed cell for the elastic constants, 9 runs (20 atoms, 72 k-points): from 10 s to 48 s (both of those: 4 steps) on 16 vCPUs, summing to 3.8 min."]}}